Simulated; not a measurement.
{"material": "R-3m Sb₂Te₃(0001) on P4/nmm TmOI(001)", "family": "junctions of semiconductors and insulators", "design": {"substrate": "TmOI", "film": "Sb2Te3", "fit": 1}, "method": "One abrupt interface between two stoichiometric slabs in vacuum, at 0 K, with the film strained to the substrate. Indices are on the axes of each space group's standard setting. Each crystal was relaxed beforehand in r²SCAN+rVV10 in VASP. The learned potential PET-MAD ranked its faces and endings, and with D3 chose the arrangement, and but for magnetic metals and some other magnets set the film's thinning and inner displacements and each slab's far face, which DFT holds as they are. r²SCAN+rVV10 in our DFT code (PAW, 480 eV, dipole correction) relaxed up to 6 Å on each side of the interface, and the same atoms of each slab alone, for up to three pairs of endings. The values are those of the pair with the highest work of separation less the cost of its two cuts, which is the potential's less what the bare slabs gain in DFT. Band edges are those of the unstrained bulk crystals in HSE06, plus any spin–orbit shift, lined up by the atoms' potentials in each slab's middle, and followed to the interface along any field there. The spin–orbit shifts of Sb₂Te₃ are HSE06's own, on that build. They're how far the whole zone's edges move, against the mean potential, when the coupling is turned on. The spin–orbit shifts of TmOI are from r²SCAN in VASP.", "check_against_measurements": {"summary": "The valence offsets were compared with published measurements on 103 pairs, whatever face was measured, and the conduction offsets on 40, many of them derived from measured gaps. They were 0.91 and 0.93 eV off (root mean square). Half of the valence offsets were within 0.38 eV, but 19 missed by over 1 eV, and the worst by 3.9 eV. Sorted afterwards, those with a face that is said to be made neutral by a partly filled plane, or with a warning of a field, did no better than predicting no change, and those with a gap of over 6 eV were about 1.2 eV off. The work and the dipole are unchecked. About a fifth of the library was added after this comparison: most of its magnets, ordered alloys and semimetals, every crystal of over 24 atoms, and those with Pr, Nd or a noble gas.", "properties": {"valence offset": {"bar": "missed, with a mean error in a change of 0.92 eV, against a bar of 0.35 and 1.76 for predicting no change", "least_change_taken_as_resolved": "0.95 eV"}, "conduction offset": {"bar": "missed, with a mean error in a change of 0.70 eV, against a bar of 0.35 and 1.42 for predicting no change", "least_change_taken_as_resolved": "0.95 eV"}}}, "known_limit": "Where our DFT code holds a lanthanide's 4f shell in the core, it uses pslibrary's PAW files with an added f projector. That projector was set by agreement with VASP, so a repeat in VASP isn't wholly independent. Our DFT code often warns that a k-mesh, which is shifted off Γ, lacks the crystal's symmetry. For 107 bulk crystals with that warning, the HSE06 gaps were within 0.1 eV of VASP's. Its effect on the slabs is untested.", "warnings": ["The 4f electrons of Tm are held in the core, as for a trivalent atom, by pslibrary's PAW files with an added f projector that was set by agreement with VASP.", "Nothing tests how far the two crystals would react in time, or whether this interface could be grown. Other faces, endings or oxygen contents can give very different values."], "caution": "Some of these results are doubtful; see the notes after them.", "substrate": {"formula": "TmOI", "space_group": "P4/nmm", "lattice_lengths_A": null, "face": "(001)", "cells_in_the_ending": 1, "outer_planes_before_relaxing": "I, Tm at 1.9 Å, O₂ at 3.0 Å", "on_the_relaxed_bare_face": "each element's outermost atom lies at a depth of 0.0 Å for I, 1.9 Å for Tm and 3.0 Å for O", "hse06_gap_eV": 4.01, "r2scan_rvv10_gap_without_spin_orbit_coupling_eV": 3.72, "spin_orbit_coupling_included": true, "bare_ionisation_energy_eV": 6.48, "bare_electron_affinity_eV": 2.48}, "film": {"formula": "Sb2Te3", "space_group": "R-3m", "lattice_lengths_A": [4.282, 4.282, 31.137], "face": "(0001)", "cells_in_the_ending": 1, "outer_planes_before_relaxing": "Te, Sb at 1.7 Å", "on_the_relaxed_bare_face": "each element's outermost atom lies at a depth of 0.0 Å for Te and 1.6 Å for Sb", "note": "The lattice lengths are the unstrained crystal's, and the bare levels the strained film's.", "hse06_gap_eV": null, "r2scan_rvv10_gap_without_spin_orbit_coupling_eV": 0.32, "spin_orbit_coupling_included": true, "bare_ionisation_energy_eV": null, "bare_electron_affinity_eV": null}, "fit": null, "values": {"valence_offset_eV": null, "conduction_offset_eV": null, "work_of_separation_J_per_m2": 0.23, "shortest_distance_across_A": 4.07, "interface_dipole_eV": 0.1, "alignment": null}, "standard_errors": {}, "definitions": {"valence_offset_eV": "The film's valence edge less the substrate's.", "conduction_offset_eV": "The film's conduction edge less the substrate's.", "work_of_separation_J_per_m2": "The energy to part the interface into two relaxed slabs, with the film still strained.", "shortest_distance_across_A": "The shortest distance between an atom of the substrate and one of the film.", "interface_dipole_eV": "How far joining raises the film's levels against the substrate's, from where a common vacuum level puts them."}, "search": ["the learned potential PET-MAD, with D3's dispersion, relaxed 32 placings, and has a work of separation of 0.24 J/m² for this one", "TmOI ends, before relaxing and in one cell of its face, in I, Tm at 1.9 Å, O₂ at 3.0 Å", "Sb₂Te₃ ends, before relaxing and in one cell of its face, in Te, Sb at 1.7 Å", "the potential has no spin, and was given Y in place of Tm"], "other_endings": [], "bonding": "shortest distance across 4.07 Å (Te–I, the film's atom first); contacts within 1.17 times their covalent radii and 0.7 Å of both atoms' shortest: none", "structure": {"cell_A": [[-7.705, 0.0, 0.0], [-3.853, -15.411, 0.0], [0.0, 0.0, 60.48]], "symbols": "I Tm O O Tm I I Tm O O Tm I I Tm O O Tm I I Tm O O Tm I I Tm O O Tm I I Tm O O Tm I I Tm O O Tm I I Tm O O Tm I I Tm O O Tm I I Tm O O Tm I I Tm O O Tm I I Tm O O Tm I I Tm O O Tm I I Tm O O Tm I I Tm O O Tm I I Tm O O Tm I Te Sb Te Sb Te Te Sb Te Sb Te Te Sb Te Sb Te Te Sb Te Sb Te Te Sb Te Sb Te Te Sb Te Sb Te Te Sb Te Sb Te Te Sb Te Sb Te Te Sb Te Sb Te Te Sb Te Sb Te Te Sb Te Sb Te Te Sb Te Sb Te Te Sb Te Sb Te Te Sb Te Sb Te Te Sb Te Sb Te Te Sb Te Sb Te Te Sb Te Sb Te Te Sb Te Sb Te Te Sb Te Sb Te Te Sb Te Sb Te Te Sb Te Sb Te", "substrate_atoms": 96, "positions_from_the_learned_potential_A": [[-5.78, -11.56, 7.38], [-7.7, -9.63, 9.3], [-7.7, -11.56, 10.41], [-5.78, -9.63, 10.41], [-5.78, -11.56, 11.52], [-7.71, -9.63, 13.42], [-5.78, -11.56, 16.65], [-7.71, -9.63, 18.56], [-7.71, -11.56, 19.68], [-5.78, -9.63, 19.68], [-5.78, -11.56, 20.78], [-7.7, -9.64, 22.72], [-5.78, -7.71, 7.38], [-7.7, -5.78, 9.3], [-7.7, -7.71, 10.41], [-5.78, -5.78, 10.41], [-5.78, -7.71, 11.52], [-7.71, -5.78, 13.42], [-5.78, -7.71, 16.65], [-7.71, -5.78, 18.56], [-7.71, -7.71, 19.68], [-5.78, -5.78, 19.68], [-5.78, -7.7, 20.78], [-7.7, -5.78, 22.71], [-5.78, -3.85, 7.38], [-7.7, -1.93, 9.3], [-7.7, -3.85, 10.41], [-5.78, -1.93, 10.41], [-5.78, -3.85, 11.52], [-7.71, -1.93, 13.42], [-5.78, -3.85, 16.65], [-7.71, -1.93, 18.56], [-7.71, -3.85, 19.68], [-5.78, -1.93, 19.68], [-5.78, -3.85, 20.78], [-7.7, -1.92, 22.71], [-9.63, -11.56, 7.38], [-3.85, -9.63, 9.3], [-3.85, -11.56, 10.41], [-9.63, -9.63, 10.41], [-9.63, -11.56, 11.52], [-3.85, -9.63, 13.42], [-9.63, -11.56, 16.65], [-3.85, -9.63, 18.56], [-3.85, -11.56, 19.68], [-9.63, -9.63, 19.68], [-9.63, -11.56, 20.79], [-3.86, -9.63, 22.71], [-1.93, -7.71, 7.38], [-3.85, -5.78, 9.3], [-3.85, -7.71, 10.41], [-1.93, -5.78, 10.41], [-1.93, -7.71, 11.52], [-3.85, -5.78, 13.42], [-1.93, -7.71, 16.65], [-3.85, -5.78, 18.56], [-3.85, -7.7, 19.68], [-1.93, -5.78, 19.68], [-1.93, -7.7, 20.79], [-3.86, -5.78, 22.71], [-1.93, -3.85, 7.38], [-3.85, -1.93, 9.3], [-3.85, -3.85, 10.41], [-1.93, -1.93, 10.41], [-1.93, -3.85, 11.52], [-3.85, -1.93, 13.42], [-1.93, -3.85, 16.65], [-3.85, -1.92, 18.56], [-3.85, -3.85, 19.68], [-1.93, -1.93, 19.68], [-1.93, -3.85, 20.79], [-3.86, -1.93, 22.71], [-1.93, -0.0, 7.38], [-7.7, -13.49, 9.3], [-3.85, -0.0, 10.41], [-5.78, -13.49, 10.41], [-1.93, 0.0, 11.52], [-7.71, -13.48, 13.42], [-1.93, 0.0, 16.65], [-7.71, -13.48, 18.56], [-7.71, -15.41, 19.68], [-5.78, -13.48, 19.68], [-5.78, -15.41, 20.78], [-7.7, -13.49, 22.71], [-5.78, -0.0, 7.38], [-3.85, -13.49, 9.3], [-7.7, -0.0, 10.41], [-9.63, -13.49, 10.41], [-5.78, 0.0, 11.52], [-3.85, -13.48, 13.42], [-5.78, 0.0, 16.65], [-3.85, -13.48, 18.56], [-3.85, -15.41, 19.68], [-9.63, -13.48, 19.68], [-9.63, -15.41, 20.78], [-3.85, -13.48, 22.71], [-7.01, -5.67, 53.1], [-8.31, -7.86, 51.48], [-1.9, -5.67, 49.55], [-3.2, -7.86, 47.65], [-8.34, -7.87, 46.02], [-1.9, -5.66, 43.19], [-7.05, -5.66, 41.56], [-8.33, -7.87, 39.65], [-1.92, -5.66, 37.75], [-3.2, -7.87, 36.12], [-8.33, -7.87, 33.29], [-1.91, -5.66, 31.65], [-7.07, -5.66, 29.75], [-8.35, -7.87, 27.83], [-1.95, -5.66, 26.23], [-3.16, -7.87, 53.1], [-4.46, -10.06, 51.48], [-5.75, -7.87, 49.55], [-7.05, -10.07, 47.65], [-4.49, -10.07, 46.02], [-5.76, -7.87, 43.19], [-3.19, -7.86, 41.56], [-4.48, -10.07, 39.65], [-5.77, -7.86, 37.75], [-7.06, -10.07, 36.12], [-4.47, -10.07, 33.29], [-5.76, -7.86, 31.65], [-3.2, -7.86, 29.76], [-4.49, -10.07, 27.83], [-5.79, -7.86, 26.19], [-3.16, -12.27, 53.1], [-4.46, -14.47, 51.48], [-5.75, -12.27, 49.55], [-7.05, -14.47, 47.65], [-4.49, -14.47, 46.02], [-5.76, -12.27, 43.19], [-3.19, -12.27, 41.56], [-4.48, -14.47, 39.65], [-5.77, -12.27, 37.75], [-7.06, -14.47, 36.12], [-4.47, -14.47, 33.29], [-5.76, -12.27, 31.65], [-3.2, -12.26, 29.75], [-4.49, -14.47, 27.83], [-5.79, -12.24, 26.2], [-7.01, -10.07, 53.1], [-8.31, -12.27, 51.48], [-9.6, -10.07, 49.55], [-3.2, -12.27, 47.65], [-8.34, -12.27, 46.02], [-9.61, -10.07, 43.19], [-7.05, -10.06, 41.56], [-8.33, -12.27, 39.65], [-9.62, -10.07, 37.75], [-3.2, -12.27, 36.12], [-8.33, -12.27, 33.29], [-9.62, -10.06, 31.65], [-7.07, -10.07, 29.75], [-8.34, -12.27, 27.83], [-9.65, -10.09, 26.21], [-7.01, -1.26, 53.1], [-8.31, -3.46, 51.48], [-1.9, -1.26, 49.55], [-3.2, -3.46, 47.65], [-8.34, -3.46, 46.02], [-1.9, -1.26, 43.19], [-7.05, -1.26, 41.56], [-8.33, -3.46, 39.65], [-1.92, -1.26, 37.75], [-3.2, -3.46, 36.12], [-8.33, -3.46, 33.29], [-1.91, -1.26, 31.65], [-7.07, -1.25, 29.75], [-8.35, -3.46, 27.84], [-1.94, -1.24, 26.21], [-7.01, -14.47, 53.1], [-4.46, -1.26, 51.48], [-9.6, -14.47, 49.55], [-7.05, -1.26, 47.65], [-4.49, -1.26, 46.02], [-9.61, -14.47, 43.19], [-7.05, -14.47, 41.56], [-4.48, -1.26, 39.65], [-9.62, -14.47, 37.75], [-7.06, -1.26, 36.12], [-4.47, -1.26, 33.29], [-9.62, -14.47, 31.65], [-7.06, -14.48, 29.75], [-4.5, -1.26, 27.82], [-9.65, -14.49, 26.2], [-3.16, -3.46, 53.1], [-4.46, -5.66, 51.48], [-5.75, -3.46, 49.55], [-7.05, -5.66, 47.65], [-4.49, -5.67, 46.02], [-5.76, -3.46, 43.19], [-3.19, -3.46, 41.56], [-4.48, -5.67, 39.65], [-5.77, -3.46, 37.75], [-7.06, -5.67, 36.12], [-4.47, -5.66, 33.29], [-5.76, -3.46, 31.65], [-3.2, -3.47, 29.76], [-4.5, -5.67, 27.83], [-5.79, -3.48, 26.19]], "relaxed_positions_A": [[-5.78, -11.56, 7.38], [-7.7, -9.63, 9.3], [-7.7, -11.56, 10.41], [-5.78, -9.63, 10.41], [-5.78, -11.56, 11.52], [-7.71, -9.63, 13.42], [-5.78, -11.56, 16.65], [-7.71, -9.63, 18.55], [-7.71, -11.56, 19.61], [-5.78, -9.63, 19.61], [-5.78, -11.56, 20.67], [-7.7, -9.63, 22.57], [-5.78, -7.71, 7.38], [-7.7, -5.78, 9.3], [-7.7, -7.71, 10.41], [-5.78, -5.78, 10.41], [-5.78, -7.71, 11.52], [-7.71, -5.78, 13.42], [-5.78, -7.71, 16.65], [-7.71, -5.78, 18.55], [-7.71, -7.7, 19.61], [-5.78, -5.78, 19.61], [-5.78, -7.7, 20.67], [-7.7, -5.78, 22.57], [-5.78, -3.85, 7.38], [-7.7, -1.93, 9.3], [-7.7, -3.85, 10.41], [-5.78, -1.93, 10.41], [-5.78, -3.85, 11.52], [-7.71, -1.93, 13.42], [-5.78, -3.85, 16.65], [-7.71, -1.93, 18.55], [-7.71, -3.85, 19.61], [-5.78, -1.93, 19.61], [-5.78, -3.85, 20.67], [-7.7, -1.93, 22.57], [-9.63, -11.56, 7.38], [-3.85, -9.63, 9.3], [-3.85, -11.56, 10.41], [-9.63, -9.63, 10.41], [-9.63, -11.56, 11.52], [-3.85, -9.63, 13.42], [-9.63, -11.56, 16.65], [-3.85, -9.63, 18.55], [-3.85, -11.56, 19.61], [-9.63, -9.63, 19.61], [-9.63, -11.56, 20.67], [-3.86, -9.63, 22.56], [-1.93, -7.71, 7.38], [-3.85, -5.78, 9.3], [-3.85, -7.71, 10.41], [-1.93, -5.78, 10.41], [-1.93, -7.71, 11.52], [-3.85, -5.78, 13.42], [-1.93, -7.71, 16.65], [-3.85, -5.78, 18.55], [-3.85, -7.7, 19.61], [-1.93, -5.78, 19.61], [-1.93, -7.7, 20.67], [-3.86, -5.78, 22.56], [-1.93, -3.85, 7.38], [-3.85, -1.93, 9.3], [-3.85, -3.85, 10.41], [-1.93, -1.93, 10.41], [-1.93, -3.85, 11.52], [-3.85, -1.93, 13.42], [-1.93, -3.85, 16.65], [-3.85, -1.93, 18.55], [-3.85, -3.85, 19.61], [-1.93, -1.93, 19.61], [-1.93, -3.85, 20.67], [-3.86, -1.93, 22.56], [-1.93, -0.0, 7.38], [-7.7, -13.49, 9.3], [-3.85, -0.0, 10.41], [-5.78, -13.49, 10.41], [-1.93, 0.0, 11.52], [-7.71, -13.48, 13.42], [-1.93, 0.0, 16.65], [-7.71, -13.48, 18.55], [-7.71, -15.41, 19.61], [-5.78, -13.48, 19.61], [-5.78, -15.41, 20.67], [-7.7, -13.49, 22.57], [-5.78, -0.0, 7.38], [-3.85, -13.49, 9.3], [-7.7, -0.0, 10.41], [-9.63, -13.49, 10.41], [-5.78, 0.0, 11.52], [-3.85, -13.48, 13.42], [-5.78, 0.0, 16.65], [-3.85, -13.48, 18.55], [-3.85, -15.41, 19.61], [-9.63, -13.48, 19.61], [-9.63, -15.41, 20.67], [-3.85, -13.48, 22.57], [-7.03, -5.67, 53.06], [-8.32, -7.86, 51.43], [-1.91, -5.67, 49.51], [-3.22, -7.87, 47.6], [-8.35, -7.87, 45.97], [-1.92, -5.67, 43.14], [-7.06, -5.66, 41.51], [-8.35, -7.87, 39.6], [-1.93, -5.66, 37.7], [-3.22, -7.87, 36.07], [-8.34, -7.87, 33.24], [-1.92, -5.66, 31.61], [-7.08, -5.66, 29.68], [-8.35, -7.87, 27.77], [-1.94, -5.66, 26.15], [-3.17, -7.87, 53.06], [-4.47, -10.07, 51.43], [-5.76, -7.87, 49.51], [-7.07, -10.07, 47.6], [-4.5, -10.07, 45.97], [-5.77, -7.87, 43.14], [-3.21, -7.87, 41.51], [-4.49, -10.07, 39.6], [-5.78, -7.87, 37.7], [-7.07, -10.07, 36.07], [-4.49, -10.07, 33.24], [-5.78, -7.87, 31.61], [-3.2, -7.87, 29.69], [-4.5, -10.07, 27.75], [-5.78, -7.86, 26.11], [-3.17, -12.27, 53.06], [-4.47, -14.47, 51.43], [-5.76, -12.27, 49.51], [-7.07, -14.47, 47.6], [-4.5, -14.47, 45.97], [-5.77, -12.27, 43.14], [-3.21, -12.27, 41.51], [-4.49, -14.47, 39.6], [-5.78, -12.27, 37.7], [-7.07, -14.47, 36.07], [-4.49, -14.47, 33.24], [-5.78, -12.27, 31.61], [-3.21, -12.27, 29.68], [-4.5, -14.47, 27.76], [-5.79, -12.25, 26.12], [-7.03, -10.07, 53.06], [-8.32, -12.27, 51.43], [-9.62, -10.07, 49.51], [-3.22, -12.27, 47.6], [-8.35, -12.27, 45.97], [-9.62, -10.07, 43.14], [-7.06, -10.07, 41.51], [-8.35, -12.27, 39.6], [-9.64, -10.07, 37.7], [-3.22, -12.27, 36.07], [-8.34, -12.27, 33.24], [-9.63, -10.07, 31.61], [-7.07, -10.07, 29.68], [-8.35, -12.27, 27.76], [-9.64, -10.08, 26.14], [-7.03, -1.26, 53.06], [-8.32, -3.46, 51.43], [-1.91, -1.26, 49.51], [-3.22, -3.46, 47.6], [-8.35, -3.47, 45.97], [-1.92, -1.26, 43.14], [-7.06, -1.26, 41.51], [-8.35, -3.47, 39.6], [-1.93, -1.26, 37.7], [-3.22, -3.47, 36.07], [-8.34, -3.46, 33.24], [-1.92, -1.26, 31.61], [-7.07, -1.26, 29.68], [-8.35, -3.46, 27.77], [-1.94, -1.24, 26.14], [-7.03, -14.47, 53.06], [-4.47, -1.26, 51.43], [-9.62, -14.47, 49.51], [-7.07, -1.26, 47.6], [-4.5, -1.26, 45.97], [-9.62, -14.47, 43.14], [-7.06, -14.47, 41.51], [-4.49, -1.26, 39.6], [-9.64, -14.47, 37.7], [-7.07, -1.26, 36.07], [-4.49, -1.26, 33.24], [-9.63, -14.47, 31.61], [-7.07, -14.48, 29.68], [-4.5, -1.26, 27.75], [-9.64, -14.5, 26.13], [-3.17, -3.47, 53.06], [-4.47, -5.66, 51.43], [-5.76, -3.47, 49.51], [-7.07, -5.66, 47.6], [-4.5, -5.67, 45.97], [-5.77, -3.46, 43.14], [-3.21, -3.46, 41.51], [-4.49, -5.67, 39.6], [-5.78, -3.46, 37.7], [-7.07, -5.67, 36.07], [-4.49, -5.67, 33.24], [-5.78, -3.46, 31.61], [-3.2, -3.47, 29.69], [-4.5, -5.66, 27.75], [-5.78, -3.48, 26.11]], "largest_force_eV_per_A": 0.017}, "notes_on_the_results": {"warnings": ["In the slab of TmOI, the elements' potentials have shifted from the bulk's by amounts that differ by 0.31 eV, and their mean places its edges.", "Over the whole zone, and with spin–orbit coupling, HSE06 leaves Sb₂Te₃ next to no gap, so it has no band edges to line up."], "why_null": "Values of hse06_gap_eV, bare_ionisation_energy_eV, bare_electron_affinity_eV, valence_offset_eV, conduction_offset_eV, alignment, lattice_lengths_A and fit that aren't known to be sound are left out."}, "run_times": ["structure search with the learned potential PET-MAD and D3 (201 atoms): 246 s on 16 vCPUs (AMD EPYC).", "r²SCAN+rVV10 potentials and edges of a bulk crystal in our DFT code, 2 runs (5 to 6 atoms): 5 to 6 s each on 16 vCPUs (AMD EPYC).", "HSE06 band edges of a bulk crystal in our DFT code (6 atoms): 29 s on 16 vCPUs (AMD EPYC).", "HSE06 band edges of a bulk crystal in our DFT code (5 atoms): 10 s on 16 vCPUs (AMD EPYC).", "r²SCAN+rVV10 relaxation of a slab in our DFT code, 3 runs (96 to 201 atoms): 112 to 1,857 s each on 16 vCPUs (AMD EPYC, Intel Xeon).", "r²SCAN+rVV10 single point of a slab in our DFT code, 3 runs (96 to 201 atoms): 69 to 1,877 s each on 16 vCPUs (Intel Xeon).", "HSE06 band edges of TmOI, at listed points and over the zone, in our DFT code (6 atoms): 10 s on 16 vCPUs (AMD EPYC).", "HSE06 band edges of Sb₂Te₃, at listed points and over the zone, in our DFT code (5 atoms): 10 s on 16 vCPUs (AMD EPYC).", "HSE06 band edges of Sb₂Te₃ over the zone, without and with spin–orbit coupling, each started from r²SCAN, in our DFT code (5 atoms): 398 s on 16 vCPUs (Intel Xeon)."]}